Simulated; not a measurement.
{"material": "C2/c Y₂SiO₅(11-1) on P4/nmm TmOI(001)", "family": "junctions of semiconductors and insulators", "design": {"substrate": "TmOI", "film": "Y2SiO5", "fit": 1}, "method": "One abrupt interface between two stoichiometric slabs in vacuum, at 0 K, with the film strained to the substrate. Indices are on the axes of each space group's standard setting. Each crystal was relaxed beforehand in r²SCAN+rVV10 in VASP. The learned potential PET-MAD ranked its faces and endings, and with D3 chose the arrangement, and but for magnetic metals and some other magnets set the film's thinning and inner displacements and each slab's far face, which DFT holds as they are. r²SCAN+rVV10 in our DFT code (PAW, 480 eV, dipole correction) relaxed up to 6 Å on each side of the interface, and the same atoms of each slab alone, for up to three pairs of endings. The values are those of the pair with the highest work of separation less the cost of its two cuts, which is the potential's less what the bare slabs gain in DFT. Band edges are those of the unstrained bulk crystals in HSE06, plus any spin–orbit shift from r²SCAN in VASP, lined up by the atoms' potentials in each slab's middle, and followed to the interface along any field there.", "check_against_measurements": {"summary": "The valence offsets were compared with published measurements on 103 pairs, whatever face was measured, and the conduction offsets on 40, many of them derived from measured gaps. They were 0.91 and 0.93 eV off (root mean square). Half of the valence offsets were within 0.38 eV, but 19 missed by over 1 eV, and the worst by 3.9 eV. Sorted afterwards, those with a face that is said to be made neutral by a partly filled plane, or with a warning of a field, did no better than predicting no change, and those with a gap of over 6 eV were about 1.2 eV off. The work and the dipole are unchecked. About a fifth of the library was added after this comparison: most of its magnets, ordered alloys and semimetals, every crystal of over 24 atoms, and those with Pr, Nd or a noble gas.", "properties": {"valence offset": {"bar": "missed, with a mean error in a change of 0.92 eV, against a bar of 0.35 and 1.76 for predicting no change", "least_change_taken_as_resolved": "0.95 eV"}, "conduction offset": {"bar": "missed, with a mean error in a change of 0.70 eV, against a bar of 0.35 and 1.42 for predicting no change", "least_change_taken_as_resolved": "0.95 eV"}}}, "known_limit": "Where our DFT code holds a lanthanide's 4f shell in the core, it uses pslibrary's PAW files with an added f projector. That projector was set by agreement with VASP, so a repeat in VASP isn't wholly independent. Our DFT code often warns that a k-mesh, which is shifted off Γ, lacks the crystal's symmetry. For 107 bulk crystals with that warning, the HSE06 gaps were within 0.1 eV of VASP's. Its effect on the slabs is untested.", "warnings": ["The 4f electrons of Tm are held in the core, as for a trivalent atom, by pslibrary's PAW files with an added f projector that was set by agreement with VASP.", "Only those faces of Y₂SiO₅ that have small cells were tried, so it may have one of lower energy.", "Nothing tests how far the two crystals would react in time, or whether this interface could be grown. Other faces, endings or oxygen contents can give very different values."], "caution": "Some of these results are doubtful; see the notes after them.", "substrate": {"formula": "TmOI", "space_group": "P4/nmm", "lattice_lengths_A": [3.853, 3.853, 9.14], "face": "(001)", "cells_in_the_ending": 1, "outer_planes_before_relaxing": "I, Tm at 1.9 Å, O₂ at 3.0 Å", "on_the_relaxed_bare_face": "each element's outermost atom lies at a depth of 0.0 Å for I, 1.9 Å for Tm and 3.0 Å for O", "hse06_gap_eV": 4.01, "r2scan_rvv10_gap_without_spin_orbit_coupling_eV": 3.72, "spin_orbit_coupling_included": true, "bare_ionisation_energy_eV": 6.48, "bare_electron_affinity_eV": 2.47}, "film": {"formula": "Y2SiO5", "space_group": "C2/c", "lattice_lengths_A": [14.412, 6.704, 10.377], "face": "(11-1)", "cells_in_the_ending": 1, "outer_planes_before_relaxing": "YO₂, YSiO₃ at 0.9 Å, Y₂O at 1.6 Å, O₂ at 2.1 Å (the cut goes through a plane of YO₃, and leaves it partly filled, with YO₂)", "on_the_relaxed_bare_face": "each element's outermost atom lies at a depth of 0.0 Å for O, 0.4 Å for Y and 1.0 Å for Si", "note": "The lattice lengths are the unstrained crystal's, and the bare levels the strained film's.", "hse06_gap_eV": 6.56, "r2scan_rvv10_gap_without_spin_orbit_coupling_eV": 5.42, "spin_orbit_coupling_included": true, "bare_ionisation_energy_eV": 6.88, "bare_electron_affinity_eV": 0.32}, "fit": "2 cells of Y₂SiO₅(11-1) on 10 of TmOI(001), with [1-10] along [100], in 148.4 Å² and 376 atoms; the film is strained by +1.0% and −3.1% in the plane and +1.3% along its normal", "values": {"valence_offset_eV": -0.26, "conduction_offset_eV": 2.28, "work_of_separation_J_per_m2": 0.31, "shortest_distance_across_A": 3.11, "interface_dipole_eV": 0.14, "alignment": "straddling (type I), with the lower conduction edge in TmOI and the higher valence edge in TmOI"}, "standard_errors": {}, "definitions": {"valence_offset_eV": "The film's valence edge less the substrate's.", "conduction_offset_eV": "The film's conduction edge less the substrate's.", "work_of_separation_J_per_m2": "The energy to part the interface into two relaxed slabs, with the film still strained.", "shortest_distance_across_A": "The shortest distance between an atom of the substrate and one of the film.", "interface_dipole_eV": "How far joining raises the film's levels against the substrate's, from where a common vacuum level puts them."}, "search": ["the learned potential PET-MAD, with D3's dispersion, relaxed 32 placings, and has a work of separation of 0.38 J/m² for this one", "TmOI ends, before relaxing and in one cell of its face, in I, Tm at 1.9 Å, O₂ at 3.0 Å", "Y₂SiO₅ ends, before relaxing and in one cell of its face, in YO₂, YSiO₃ at 0.9 Å, Y₂O at 1.6 Å, O₂ at 2.1 Å (the cut goes through a plane of YO₃, and leaves it partly filled, with YO₂)", "the potential has no spin, and was given Y in place of Tm"], "other_endings": [], "bonding": "shortest distance across 3.11 Å (O–I, the film's atom first); contacts within 1.17 times their covalent radii and 0.7 Å of both atoms' shortest: Y–I 3.4 per nm² at 3.42–3.62 Å", "structure": {"cell_A": [[7.705, 0.0, 0.0], [0.0, 19.264, 0.0], [0.0, 0.0, 53.76]], "symbols": "I Tm O O Tm I I Tm O O Tm I I Tm O O Tm I I Tm O O Tm I I Tm O O Tm I I Tm O O Tm I I Tm O O Tm I I Tm O O Tm I I Tm O O Tm I I Tm O O Tm I I Tm O O Tm I I Tm O O Tm I I Tm O O Tm I I Tm O O Tm I I Tm O O Tm I I Tm O O Tm I I Tm O O Tm I I Tm O O Tm I I Tm O O Tm I I Tm O O Tm I O O Y O O Y O Si O Y Y O O O Si O O Si O O O Y Y O Si O Y O O Y O O O O Y O O Y O Si O Y Y O O O Si O O Si O O O Y Y O Si O Y O O Y O O O O Y O O Y O Si O Y Y O O O Si O O Si O O O Y Y O Si O Y O O Y O O O O Y O O Y O Si O Y Y O O O Si O O Si O O O Y Y O Si O Y O O Y O O O O Y O O Y O Si O Y Y O O O Si O O Si O O O Y Y O Si O Y O O Y O O O O Y O O Y O Si O Y Y O O O Si O O Si O O O Y Y O Si O Y O O Y O O O O Y O O Y O Si O Y Y O O O Si O O Si O O O Y Y O Si O Y O O Y O O O O Y O O Y O Si O Y Y O O O Si O O Si O O O Y Y O Si O Y O O Y O O", "substrate_atoms": 120, "positions_from_the_learned_potential_A": [[1.93, 19.26, 6.92], [0.0, 1.92, 8.84], [0.0, 19.26, 9.95], [1.93, 1.92, 9.95], [1.93, 0.0, 11.06], [0.0, 1.93, 12.96], [1.93, 0.0, 16.19], [7.7, 1.92, 18.08], [0.0, 19.26, 19.22], [1.92, 1.92, 19.19], [1.94, 0.01, 20.31], [7.6, 1.95, 22.19], [1.93, 3.85, 6.92], [0.0, 5.78, 8.84], [0.0, 3.85, 9.95], [1.93, 5.78, 9.95], [1.93, 3.85, 11.06], [0.0, 5.78, 12.96], [1.93, 3.85, 16.19], [0.0, 5.78, 18.1], [0.0, 3.85, 19.2], [1.93, 5.78, 19.24], [1.93, 3.82, 20.31], [0.13, 5.77, 22.28], [1.93, 7.7, 6.92], [0.0, 9.63, 8.84], [0.0, 7.7, 9.95], [1.93, 9.63, 9.95], [1.93, 7.71, 11.06], [0.0, 9.63, 12.96], [1.93, 7.71, 16.19], [7.7, 9.63, 18.08], [0.0, 7.71, 19.21], [1.93, 9.63, 19.19], [1.93, 7.73, 20.31], [0.01, 9.62, 22.19], [1.93, 11.56, 6.92], [0.0, 13.48, 8.84], [0.0, 11.56, 9.95], [1.93, 13.48, 9.95], [1.93, 11.56, 11.06], [0.0, 13.48, 12.96], [1.93, 11.56, 16.19], [7.7, 13.49, 18.12], [7.7, 11.56, 19.22], [1.92, 13.48, 19.27], [1.91, 11.52, 20.33], [7.61, 13.47, 22.33], [1.93, 15.41, 6.92], [0.0, 17.33, 8.84], [0.0, 15.41, 9.95], [1.93, 17.34, 9.95], [1.93, 15.41, 11.06], [0.0, 17.34, 12.96], [1.93, 15.41, 16.19], [7.7, 17.34, 18.1], [0.0, 15.41, 19.23], [1.93, 17.34, 19.2], [1.93, 15.44, 20.32], [0.14, 17.33, 22.26], [5.78, 19.26, 6.92], [3.85, 1.92, 8.84], [3.85, 19.26, 9.95], [5.78, 1.92, 9.95], [5.78, 0.0, 11.06], [3.85, 1.93, 12.96], [5.78, 0.0, 16.19], [3.84, 1.92, 18.07], [3.85, 0.0, 19.2], [5.77, 1.92, 19.17], [5.77, 0.02, 20.31], [3.77, 1.92, 22.25], [5.78, 3.85, 6.92], [3.85, 5.78, 8.84], [3.85, 3.85, 9.95], [5.78, 5.78, 9.95], [5.78, 3.85, 11.06], [3.85, 5.78, 12.96], [5.78, 3.85, 16.19], [3.86, 5.78, 18.11], [3.85, 3.85, 19.2], [5.79, 5.78, 19.25], [5.77, 3.81, 20.29], [3.91, 5.72, 22.26], [5.78, 7.7, 6.92], [3.85, 9.63, 8.84], [3.85, 7.7, 9.95], [5.78, 9.63, 9.95], [5.78, 7.71, 11.06], [3.85, 9.63, 12.96], [5.78, 7.71, 16.19], [3.86, 9.63, 18.09], [3.86, 7.71, 19.23], [5.78, 9.63, 19.2], [5.79, 7.73, 20.33], [3.87, 9.6, 22.29], [5.78, 11.56, 6.92], [3.85, 13.48, 8.84], [3.85, 11.56, 9.95], [5.78, 13.48, 9.95], [5.78, 11.56, 11.06], [3.85, 13.48, 12.96], [5.78, 11.56, 16.19], [3.85, 13.48, 18.12], [3.85, 11.55, 19.24], [5.77, 13.48, 19.25], [5.78, 11.54, 20.33], [3.76, 13.5, 22.28], [5.78, 15.41, 6.92], [3.85, 17.33, 8.84], [3.85, 15.41, 9.95], [5.78, 17.34, 9.95], [5.78, 15.41, 11.06], [3.85, 17.34, 12.96], [5.78, 15.41, 16.19], [3.86, 17.34, 18.09], [3.86, 15.41, 19.23], [5.79, 17.34, 19.23], [5.78, 15.43, 20.33], [3.95, 17.37, 22.26], [1.11, 8.47, 46.84], [6.09, 13.53, 46.63], [1.59, 10.51, 46.48], [5.29, 16.11, 45.73], [0.04, 15.71, 46.13], [6.67, 8.29, 45.96], [3.06, 12.19, 45.99], [6.39, 14.88, 45.81], [7.39, 10.57, 45.67], [1.84, 16.62, 45.33], [5.65, 11.94, 45.22], [4.9, 9.58, 45.13], [2.31, 9.71, 44.63], [2.68, 14.65, 44.72], [2.73, 13.02, 44.63], [6.41, 14.29, 44.25], [0.11, 8.1, 44.13], [3.75, 9.18, 44.06], [3.47, 7.59, 43.84], [4.07, 12.78, 43.69], [1.41, 12.46, 43.86], [0.64, 10.38, 43.24], [4.52, 15.21, 43.3], [6.58, 11.61, 43.13], [7.48, 17.13, 42.64], [3.93, 9.84, 42.59], [7.61, 13.62, 42.55], [5.9, 16.89, 42.45], [0.63, 15.78, 42.43], [4.82, 11.76, 41.82], [0.37, 8.68, 41.69], [5.67, 13.85, 41.56], [3.61, 15.72, 41.29], [1.15, 11.25, 41.14], [4.42, 8.22, 41.04], [0.91, 13.79, 40.47], [3.32, 12.69, 40.46], [1.64, 15.94, 40.39], [5.5, 10.11, 40.36], [1.76, 12.43, 40.2], [2.62, 8.3, 39.81], [4.67, 14.37, 39.68], [0.82, 9.54, 39.6], [0.04, 17.03, 39.24], [5.11, 16.87, 39.11], [5.57, 12.33, 38.92], [5.49, 10.71, 38.85], [1.48, 11.9, 38.67], [2.81, 15.28, 38.55], [6.51, 16.46, 38.37], [6.43, 14.84, 38.3], [6.89, 10.3, 38.11], [4.25, 10.15, 37.98], [3.47, 8.0, 37.62], [7.33, 12.8, 37.54], [1.68, 9.24, 37.41], [2.54, 14.75, 37.02], [6.5, 17.06, 36.86], [2.66, 11.23, 36.83], [0.98, 14.48, 36.76], [3.39, 13.39, 36.76], [7.59, 9.32, 36.18], [3.15, 15.92, 36.08], [0.69, 11.45, 35.93], [6.38, 13.31, 35.63], [3.91, 8.84, 35.48], [7.18, 15.44, 35.38], [3.68, 11.38, 34.8], [6.09, 10.28, 34.8], [4.4, 13.54, 34.73], [0.56, 7.7, 34.69], [4.52, 10.02, 34.54], [5.39, 15.53, 34.15], [7.44, 11.96, 34.01], [3.59, 16.76, 33.94], [2.81, 14.62, 33.57], [0.17, 14.46, 33.44], [0.64, 9.92, 33.26], [0.55, 8.3, 33.18], [4.25, 9.49, 33.01], [5.58, 12.87, 32.89], [1.57, 14.05, 32.71], [1.49, 12.44, 32.64], [1.95, 7.9, 32.45], [7.02, 7.74, 32.32], [6.24, 15.23, 31.96], [2.39, 10.4, 31.88], [4.44, 16.47, 31.74], [5.31, 12.34, 31.36], [1.56, 14.66, 31.2], [5.43, 8.82, 31.17], [3.74, 12.07, 31.09], [6.16, 10.98, 31.1], [2.65, 16.55, 30.52], [5.92, 13.51, 30.42], [3.45, 9.05, 30.27], [1.4, 10.92, 30.01], [6.7, 16.08, 29.86], [2.24, 13.01, 29.74], [6.42, 8.99, 29.12], [1.15, 7.89, 29.14], [7.16, 11.15, 29.02], [3.13, 14.93, 28.97], [7.29, 7.63, 28.92], [0.49, 13.15, 28.44], [2.54, 9.55, 28.27], [6.43, 14.39, 28.29], [5.65, 12.3, 27.72], [2.99, 12.0, 27.89], [3.61, 17.17, 27.72], [3.32, 15.58, 27.49], [6.96, 16.69, 27.42], [0.67, 10.5, 27.31], [4.33, 11.75, 26.95], [4.36, 10.13, 26.87], [4.74, 15.04, 26.91], [2.14, 15.18, 26.44], [1.42, 12.85, 26.35], [5.23, 8.16, 26.28], [7.36, 14.18, 25.95], [0.68, 9.89, 25.76], [3.99, 12.58, 25.6], [0.4, 16.44, 25.56], [7.01, 9.09, 25.45], [1.76, 8.65, 25.83], [5.46, 14.23, 25.03], [1.01, 11.23, 24.92], [5.94, 16.28, 24.74], [1.11, 18.11, 46.84], [6.09, 3.9, 46.63], [1.59, 0.88, 46.48], [5.29, 6.47, 45.73], [0.04, 6.08, 46.13], [6.67, 17.92, 45.96], [3.06, 2.55, 45.99], [6.39, 5.25, 45.81], [7.39, 0.94, 45.67], [1.84, 6.99, 45.33], [5.65, 2.3, 45.22], [4.9, 19.21, 45.13], [2.31, 0.08, 44.63], [2.68, 5.01, 44.72], [2.73, 3.39, 44.63], [6.41, 4.66, 44.25], [0.11, 17.73, 44.13], [3.75, 18.81, 44.06], [3.47, 17.22, 43.84], [4.07, 3.15, 43.69], [1.41, 2.82, 43.86], [0.64, 0.75, 43.24], [4.52, 5.58, 43.3], [6.58, 1.98, 43.13], [7.48, 7.5, 42.64], [3.93, 0.21, 42.59], [7.61, 3.99, 42.55], [5.9, 7.26, 42.45], [0.63, 6.14, 42.43], [4.82, 2.13, 41.82], [0.37, 18.31, 41.69], [5.67, 4.21, 41.56], [3.61, 6.09, 41.29], [1.15, 1.62, 41.14], [4.42, 17.85, 41.04], [0.91, 4.15, 40.47], [3.32, 3.05, 40.46], [1.64, 6.31, 40.39], [5.5, 0.48, 40.36], [1.76, 2.79, 40.2], [2.62, 17.93, 39.81], [4.67, 4.74, 39.68], [0.82, 19.17, 39.6], [0.04, 7.39, 39.24], [5.11, 7.24, 39.11], [5.57, 2.7, 38.92], [5.49, 1.08, 38.85], [1.48, 2.27, 38.67], [2.81, 5.64, 38.55], [6.51, 6.83, 38.37], [6.43, 5.21, 38.3], [6.89, 0.67, 38.11], [4.25, 0.51, 37.98], [3.47, 17.64, 37.62], [7.33, 3.17, 37.54], [1.68, 18.87, 37.41], [2.54, 5.11, 37.02], [6.5, 7.43, 36.86], [2.66, 1.59, 36.83], [0.98, 4.85, 36.76], [3.39, 3.75, 36.76], [7.59, 18.95, 36.18], [3.15, 6.29, 36.08], [0.69, 1.82, 35.93], [6.38, 3.68, 35.63], [3.91, 18.47, 35.48], [7.18, 5.81, 35.38], [3.68, 1.75, 34.8], [6.09, 0.65, 34.8], [4.4, 3.91, 34.73], [0.56, 17.33, 34.69], [4.52, 0.39, 34.54], [5.39, 5.89, 34.15], [7.44, 2.33, 34.01], [3.59, 7.13, 33.94], [2.81, 4.99, 33.57], [0.17, 4.83, 33.44], [0.64, 0.29, 33.26], [0.55, 17.93, 33.18], [4.25, 19.12, 33.01], [5.58, 3.24, 32.89], [1.57, 4.42, 32.71], [1.49, 2.8, 32.64], [1.95, 17.53, 32.45], [7.02, 17.37, 32.32], [6.24, 5.6, 31.96], [2.39, 0.76, 31.88], [4.44, 6.83, 31.74], [5.31, 2.71, 31.36], [1.56, 5.02, 31.2], [5.43, 18.45, 31.17], [3.74, 2.44, 31.09], [6.16, 1.35, 31.1], [2.65, 6.92, 30.52], [5.92, 3.88, 30.42], [3.45, 18.68, 30.27], [1.39, 1.29, 30.01], [6.69, 6.45, 29.87], [2.24, 3.37, 29.73], [6.43, 18.62, 29.15], [1.16, 17.51, 29.11], [7.15, 1.52, 29.02], [3.11, 5.29, 28.96], [7.29, 17.27, 28.92], [0.48, 3.52, 28.42], [2.54, 19.17, 28.25], [6.41, 4.76, 28.29], [5.63, 2.67, 27.73], [2.98, 2.34, 27.86], [3.57, 7.54, 27.73], [3.3, 5.96, 27.49], [6.98, 7.03, 27.43], [0.62, 0.81, 27.34], [4.33, 2.12, 26.93], [4.37, 0.49, 26.82], [4.73, 5.43, 26.92], [2.13, 5.56, 26.43], [1.4, 3.23, 26.34], [5.23, 17.76, 26.21], [7.33, 4.55, 25.88], [0.68, 0.23, 25.78], [4.01, 2.97, 25.59], [0.38, 6.84, 25.55], [7.02, 18.7, 25.39], [1.76, 18.26, 25.89], [5.42, 4.66, 25.02], [1.08, 1.56, 24.97], [5.92, 6.73, 24.78]], "relaxed_positions_A": [[1.93, 19.26, 6.92], [0.0, 1.92, 8.84], [0.0, 19.26, 9.95], [1.93, 1.92, 9.95], [1.93, 0.0, 11.06], [0.0, 1.93, 12.96], [1.93, 0.0, 16.19], [7.7, 1.92, 18.07], [-0.01, 19.26, 19.15], [1.91, 1.92, 19.12], [1.93, 0.0, 20.2], [7.5, 1.96, 22.07], [1.93, 3.85, 6.92], [0.0, 5.78, 8.84], [0.0, 3.85, 9.95], [1.93, 5.78, 9.95], [1.93, 3.85, 11.06], [0.0, 5.78, 12.96], [1.93, 3.85, 16.19], [-0.0, 5.78, 18.09], [-0.01, 3.85, 19.13], [1.93, 5.78, 19.16], [1.92, 3.83, 20.19], [0.17, 5.77, 22.12], [1.93, 7.7, 6.92], [0.0, 9.63, 8.84], [0.0, 7.7, 9.95], [1.93, 9.63, 9.95], [1.93, 7.71, 11.06], [0.0, 9.63, 12.96], [1.93, 7.71, 16.19], [7.7, 9.63, 18.08], [-0.0, 7.71, 19.14], [1.92, 9.64, 19.12], [1.92, 7.73, 20.2], [-0.02, 9.62, 22.06], [1.93, 11.56, 6.92], [0.0, 13.48, 8.84], [0.0, 11.56, 9.95], [1.93, 13.48, 9.95], [1.93, 11.56, 11.06], [0.0, 13.48, 12.96], [1.93, 11.56, 16.19], [7.7, 13.49, 18.11], [7.7, 11.56, 19.15], [1.91, 13.48, 19.19], [1.91, 11.52, 20.22], [7.58, 13.48, 22.16], [1.93, 15.41, 6.92], [0.0, 17.33, 8.84], [0.0, 15.41, 9.95], [1.93, 17.34, 9.95], [1.93, 15.41, 11.06], [0.0, 17.34, 12.96], [1.93, 15.41, 16.19], [7.7, 17.34, 18.09], [-0.01, 15.41, 19.16], [1.93, 17.34, 19.13], [1.92, 15.44, 20.2], [0.14, 17.35, 22.1], [5.78, 19.26, 6.92], [3.85, 1.92, 8.84], [3.85, 19.26, 9.95], [5.78, 1.92, 9.95], [5.78, 0.0, 11.06], [3.85, 1.93, 12.96], [5.78, 0.0, 16.19], [3.83, 1.92, 18.06], [3.84, 0.0, 19.13], [5.75, 1.92, 19.1], [5.76, 0.02, 20.2], [3.67, 1.91, 22.11], [5.78, 3.85, 6.92], [3.85, 5.78, 8.84], [3.85, 3.85, 9.95], [5.78, 5.78, 9.95], [5.78, 3.85, 11.06], [3.85, 5.78, 12.96], [5.78, 3.85, 16.19], [3.86, 5.78, 18.1], [3.84, 3.85, 19.13], [5.78, 5.78, 19.17], [5.77, 3.81, 20.17], [3.97, 5.72, 22.11], [5.78, 7.7, 6.92], [3.85, 9.63, 8.84], [3.85, 7.7, 9.95], [5.78, 9.63, 9.95], [5.78, 7.71, 11.06], [3.85, 9.63, 12.96], [5.78, 7.71, 16.19], [3.85, 9.63, 18.08], [3.85, 7.71, 19.16], [5.77, 9.63, 19.13], [5.79, 7.73, 20.21], [3.83, 9.62, 22.13], [5.78, 11.56, 6.92], [3.85, 13.48, 8.84], [3.85, 11.56, 9.95], [5.78, 13.48, 9.95], [5.78, 11.56, 11.06], [3.85, 13.48, 12.96], [5.78, 11.56, 16.19], [3.84, 13.48, 18.11], [3.84, 11.55, 19.17], [5.77, 13.48, 19.17], [5.77, 11.53, 20.22], [3.73, 13.51, 22.14], [5.78, 15.41, 6.92], [3.85, 17.33, 8.84], [3.85, 15.41, 9.95], [5.78, 17.34, 9.95], [5.78, 15.41, 11.06], [3.85, 17.34, 12.96], [5.78, 15.41, 16.19], [3.86, 17.34, 18.08], [3.85, 15.41, 19.15], [5.78, 17.34, 19.15], [5.77, 15.43, 20.21], [3.95, 17.36, 22.09], [1.13, 8.48, 46.8], [6.11, 13.53, 46.58], [1.61, 10.52, 46.44], [5.31, 16.11, 45.68], [0.06, 15.72, 46.08], [6.68, 8.3, 45.91], [3.08, 12.19, 45.94], [6.4, 14.88, 45.76], [7.4, 10.58, 45.62], [1.85, 16.63, 45.28], [5.67, 11.94, 45.17], [4.92, 9.58, 45.08], [2.32, 9.71, 44.59], [2.7, 14.65, 44.67], [2.75, 13.02, 44.58], [6.42, 14.3, 44.2], [0.12, 8.1, 44.08], [3.76, 9.18, 44.01], [3.48, 7.59, 43.8], [4.08, 12.78, 43.64], [1.43, 12.46, 43.81], [0.66, 10.38, 43.19], [4.53, 15.22, 43.25], [6.59, 11.62, 43.08], [7.49, 17.13, 42.59], [3.94, 9.84, 42.54], [7.63, 13.62, 42.5], [5.92, 16.89, 42.4], [0.65, 15.78, 42.38], [4.84, 11.76, 41.77], [0.38, 8.68, 41.65], [5.68, 13.85, 41.52], [3.63, 15.72, 41.24], [1.16, 11.25, 41.09], [4.43, 8.22, 40.99], [0.93, 13.79, 40.42], [3.34, 12.69, 40.41], [1.65, 15.95, 40.34], [5.52, 10.11, 40.31], [1.77, 12.43, 40.15], [2.64, 8.31, 39.77], [4.69, 14.37, 39.63], [0.84, 9.54, 39.55], [0.06, 17.03, 39.19], [5.13, 16.87, 39.06], [5.59, 12.33, 38.87], [5.51, 10.71, 38.8], [1.5, 11.9, 38.62], [2.83, 15.28, 38.5], [6.53, 16.47, 38.33], [6.45, 14.85, 38.25], [6.91, 10.31, 38.06], [4.27, 10.15, 37.94], [3.49, 8.01, 37.57], [7.35, 12.81, 37.49], [1.69, 9.25, 37.36], [2.56, 14.75, 36.98], [6.52, 17.07, 36.81], [2.68, 11.23, 36.78], [0.99, 14.49, 36.71], [3.41, 13.39, 36.72], [7.6, 9.33, 36.13], [3.17, 15.93, 36.03], [0.7, 11.46, 35.88], [6.39, 13.32, 35.58], [3.93, 8.85, 35.43], [7.2, 15.45, 35.33], [3.69, 11.38, 34.75], [6.11, 10.28, 34.75], [4.42, 13.54, 34.68], [0.58, 7.71, 34.65], [4.54, 10.02, 34.49], [5.4, 15.53, 34.1], [7.45, 11.96, 33.96], [3.6, 16.77, 33.89], [2.83, 14.62, 33.52], [0.19, 14.47, 33.4], [0.65, 9.93, 33.21], [0.57, 8.31, 33.13], [4.27, 9.5, 32.96], [5.59, 12.87, 32.84], [1.59, 14.06, 32.66], [1.51, 12.44, 32.59], [1.97, 7.9, 32.4], [7.04, 7.74, 32.27], [6.25, 15.23, 31.91], [2.41, 10.4, 31.83], [4.46, 16.47, 31.7], [5.32, 12.34, 31.31], [1.58, 14.66, 31.15], [5.44, 8.82, 31.12], [3.76, 12.08, 31.05], [6.17, 10.98, 31.05], [2.66, 16.55, 30.47], [5.94, 13.52, 30.37], [3.47, 9.05, 30.22], [1.41, 10.91, 29.94], [6.72, 16.08, 29.81], [2.24, 13.02, 29.71], [6.42, 8.98, 29.04], [1.16, 7.92, 29.1], [7.18, 11.14, 28.96], [3.12, 14.93, 28.91], [7.31, 7.63, 28.88], [0.5, 13.14, 28.38], [2.56, 9.57, 28.25], [6.44, 14.39, 28.27], [5.68, 12.3, 27.65], [3.02, 12.01, 27.85], [3.61, 17.17, 27.67], [3.34, 15.58, 27.44], [6.99, 16.67, 27.37], [0.71, 10.5, 27.24], [4.34, 11.75, 26.9], [4.37, 10.12, 26.82], [4.77, 15.04, 26.89], [2.18, 15.18, 26.37], [1.43, 12.83, 26.31], [5.26, 8.15, 26.28], [7.4, 14.18, 25.88], [0.69, 9.89, 25.68], [4.01, 12.57, 25.54], [0.42, 16.44, 25.52], [7.0, 9.11, 25.41], [1.76, 8.64, 25.69], [5.48, 14.21, 25.02], [1.0, 11.24, 24.84], [5.95, 16.27, 24.7], [1.13, 18.11, 46.8], [6.11, 3.9, 46.58], [1.61, 0.89, 46.44], [5.31, 6.48, 45.68], [0.06, 6.09, 46.08], [6.68, 17.93, 45.91], [3.08, 2.56, 45.94], [6.4, 5.25, 45.76], [7.4, 0.94, 45.62], [1.85, 7.0, 45.28], [5.67, 2.31, 45.17], [4.92, 19.22, 45.08], [2.32, 0.08, 44.59], [2.7, 5.02, 44.67], [2.75, 3.39, 44.58], [6.42, 4.67, 44.2], [0.12, 17.73, 44.08], [3.76, 18.81, 44.01], [3.48, 17.22, 43.8], [4.08, 3.15, 43.64], [1.43, 2.83, 43.81], [0.66, 0.75, 43.19], [4.53, 5.59, 43.25], [6.59, 1.98, 43.08], [7.49, 7.5, 42.59], [3.94, 0.21, 42.54], [7.63, 3.99, 42.5], [5.92, 7.26, 42.4], [0.65, 6.15, 42.38], [4.84, 2.13, 41.77], [0.38, 18.32, 41.65], [5.68, 4.22, 41.52], [3.63, 6.09, 41.24], [1.16, 1.62, 41.09], [4.43, 17.85, 40.99], [0.93, 4.16, 40.42], [3.34, 3.06, 40.41], [1.65, 6.32, 40.34], [5.52, 0.48, 40.31], [1.77, 2.8, 40.15], [2.64, 17.94, 39.77], [4.69, 4.74, 39.63], [0.84, 19.17, 39.55], [0.06, 7.4, 39.19], [5.13, 7.24, 39.06], [5.59, 2.7, 38.87], [5.51, 1.08, 38.8], [1.5, 2.27, 38.62], [2.83, 5.65, 38.5], [6.53, 6.83, 38.33], [6.45, 5.22, 38.25], [6.91, 0.68, 38.06], [4.27, 0.52, 37.94], [3.49, 17.64, 37.57], [7.35, 3.18, 37.49], [1.69, 18.88, 37.36], [2.56, 5.12, 36.98], [6.52, 7.44, 36.81], [2.68, 1.6, 36.78], [0.99, 4.85, 36.71], [3.41, 3.76, 36.72], [7.6, 18.96, 36.13], [3.17, 6.29, 36.03], [0.7, 1.83, 35.88], [6.39, 3.69, 35.58], [3.93, 18.48, 35.43], [7.2, 5.81, 35.33], [3.69, 1.75, 34.75], [6.11, 0.65, 34.75], [4.42, 3.91, 34.68], [0.58, 17.34, 34.65], [4.54, 0.39, 34.49], [5.4, 5.9, 34.1], [7.45, 2.33, 33.96], [3.6, 7.13, 33.89], [2.83, 4.99, 33.52], [0.19, 4.84, 33.4], [0.65, 0.29, 33.21], [0.57, 17.94, 33.13], [4.27, 19.13, 32.96], [5.59, 3.24, 32.84], [1.59, 4.43, 32.66], [1.51, 2.81, 32.59], [1.97, 17.53, 32.4], [7.04, 17.37, 32.27], [6.25, 5.6, 31.91], [2.41, 0.77, 31.83], [4.46, 6.84, 31.7], [5.32, 2.71, 31.31], [1.58, 5.03, 31.15], [5.44, 18.46, 31.12], [3.76, 2.45, 31.05], [6.17, 1.35, 31.05], [2.66, 6.92, 30.47], [5.94, 3.89, 30.37], [3.47, 18.68, 30.22], [1.41, 1.29, 29.94], [6.71, 6.45, 29.82], [2.24, 3.37, 29.7], [6.44, 18.62, 29.07], [1.17, 17.53, 29.07], [7.17, 1.51, 28.97], [3.12, 5.29, 28.91], [7.31, 17.27, 28.87], [0.49, 3.52, 28.37], [2.56, 19.19, 28.22], [6.42, 4.75, 28.27], [5.66, 2.68, 27.67], [3.0, 2.35, 27.83], [3.56, 7.55, 27.68], [3.31, 5.96, 27.44], [7.02, 7.01, 27.39], [0.66, 0.84, 27.25], [4.34, 2.12, 26.88], [4.39, 0.5, 26.78], [4.76, 5.45, 26.89], [2.16, 5.55, 26.37], [1.41, 3.21, 26.3], [5.26, 17.78, 26.2], [7.37, 4.53, 25.8], [0.71, 0.23, 25.7], [4.01, 2.97, 25.53], [0.4, 6.83, 25.5], [7.03, 18.71, 25.34], [1.77, 18.25, 25.8], [5.44, 4.65, 25.0], [1.09, 1.56, 24.88], [5.94, 6.72, 24.73]], "largest_force_eV_per_A": 0.041}, "notes_on_the_results": {"warnings": ["In the slab of TmOI, the elements' potentials have shifted from the bulk's by amounts that differ by 0.31 eV, and their mean places its edges.", "Y₂SiO₅'s bare levels, and so the dipole, are those of its partly filled plane, and may be far from a real surface's. So may the line-up, where the crystals hardly bond."]}, "run_times": ["structure search with the learned potential PET-MAD and D3 (376 atoms): 835 s on 16 vCPUs (Intel Xeon).", "r²SCAN+rVV10 potentials and edges of a bulk crystal in our DFT code, 2 runs (6 to 32 atoms): 6 to 22 s each on 16 vCPUs (AMD EPYC, Intel Xeon).", "HSE06 band edges of a bulk crystal in our DFT code (6 atoms): 29 s on 16 vCPUs (AMD EPYC).", "HSE06 band edges of a bulk crystal in our DFT code (32 atoms): 7 s on 60 vCPUs (AMD EPYC).", "r²SCAN+rVV10 relaxation of a slab in our DFT code, 3 runs (120 to 376 atoms): 178 to 2,245 s each on 16 vCPUs (AMD EPYC, Intel Xeon).", "r²SCAN+rVV10 single point of a slab in our DFT code (376 atoms): 624 s on 60 vCPUs (Intel Xeon).", "r²SCAN+rVV10 single point of a slab in our DFT code, 2 runs (120 to 256 atoms): 106 to 329 s each on 16 vCPUs (Intel Xeon)."]}